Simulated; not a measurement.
{"formula": "Ti4GeAs7", "space_group": "Pm", "property": "orbital make-up of the electronic states", "method": {"name": "r²SCAN, with Löwdin's projections of the states", "program": "our DFT code", "known_error": "In our tests on 61 crystals, our DFT code and VASP agreed within 0.05 eV on a centre and 1 point on a share nine times in ten, but another choice of orbitals often changes a share by 10 to 60% of itself, and typically moves a centre by 0.1 eV, or by 0.3 for an early metal's d and 0.7 for a metal's p."}, "notes": ["Our DFT code projects the states on free atoms' orbitals, made orthogonal by Löwdin's method, and our own script averages over energy, so counts and shares are approximate.", "A shell's centre is the mean energy of the middle 80% of its filled states, over all its element's atoms, and its marks are the means around their 10% and 90% points. Its count includes its share of the bonds, so a formally empty shell has one too.", "Energies are from the Fermi level, and states are counted down to −17 eV. A shell may have gaps between its marks, so its centre is a mean and needn't be a level. Weight in a distant band can pull a mark far out, and the centre too.", "Densities of states are of both spins, and are converged to about 5%, except beside narrow peaks and in dips. Those at the Fermi level are averaged over about 0.1 eV, so beside a steep edge they take in its tail.", "The rest of the states lies in shells that aren't named, such as most elements' outer s, or in no orbital, as between the atoms. Most metals' empty p shells aren't projected on, so their neighbours' counts and shares take in part of that weight."], "values": {"filled_shells": {"Ti 3d": {"electrons_per_atom": 3.0, "centre_eV": -2.19, "lower_mark_eV": -6.7, "upper_mark_eV": -0.5}, "Ge 4s": {"electrons_per_atom": 1.4, "centre_eV": -8.69, "lower_mark_eV": -13.1, "upper_mark_eV": -2.9}, "Ge 4p": {"electrons_per_atom": 2.7, "centre_eV": null, "lower_mark_eV": null, "upper_mark_eV": -1.1}, "As 4s": {"electrons_per_atom": 1.7, "centre_eV": -11.22, "lower_mark_eV": -13.8, "upper_mark_eV": -6.0}, "As 4p": {"electrons_per_atom": 3.5, "centre_eV": -3.69, "lower_mark_eV": -7.9, "upper_mark_eV": -1.2}}, "states_at_the_fermi_level_per_eV_per_atom": 0.25, "mean_states_per_eV_per_atom_in_ranges_from_the_fermi_level": {"−1.5 to 0 eV": 0.47, "−0.3 to 0 eV": 0.27, "0 to 0.3 eV": 0.19, "0 to 1.5 eV": 0.57}, "shares_at_the_fermi_level_percent": {"Ti 3d": 57, "As 4p": 31, "As 4s": 5, "Ge 4p": 2, "Ge 4s": 1, "the rest": 4}, "states_at_the_fermi_level_per_eV_per_atom_of_its_element": {"Ti 3d": 0.42, "Ge 4s": 0.031, "Ge 4p": 0.07, "As 4s": 0.019, "As 4p": 0.13}}, "structure": {"cell": {"a": 6.533, "b": 3.55, "c": 8.671, "beta": 89.98}, "sites": [["Ti", "1a", 0, 0, 0], ["Ti", "1a", 0.498, 0, 0.1788], ["Ti", "1b", 0.0251, 0.5, 0.5045], ["Ti", "1b", 0.5263, 0.5, 0.6732], ["Ge", "1a", 0.3957, 0, 0.8846], ["As", "1a", 0.3377, 0, 0.4869], ["As", "1a", 0.8384, 0, 0.6934], ["As", "1a", 0.892, 0, 0.2955], ["As", "1b", 0.1437, 0.5, 0.7979], ["As", "1b", 0.1861, 0.5, 0.1899], ["As", "1b", 0.635, 0.5, 0.383], ["As", "1b", 0.6769, 0.5, 0.9845]], "relaxed_in": "r²SCAN", "starting_structure": "a guess, made by putting other elements into a known structure and scaling its cell"}, "ground_state": {"method": "r²SCAN", "program": "our DFT code", "energy_above_hull_meV_per_atom": 49, "magnetic_order": "none"}, "notes_on_the_results": {"notes": ["Part of Ge 4p lies far down, among the s bands, which pull its lower mark down to −11.3 eV, and can pull its centre too, which comes out at −4.20 eV, so neither is given as a value.", "Within 1.5 eV of the Fermi level the density of states, per eV and atom and averaged over about 0.1 eV, is highest (1.34) at the upper end of that range. Within 1.5 eV of the Fermi level it is lowest (0.17) at +0.20 eV."]}, "run_times": {"this_property": ["Our DFT code, r²SCAN single point with density of states (12 atoms, 240 k-points, 1,520-point k-mesh for the density of states): 82 s on 16 vCPUs (AMD EPYC)."]}}